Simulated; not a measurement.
{"property": "ideal shear strength", "host": "Ti5Si3", "host_structure": "Mn5Si3-type", "load": "shear on (0 1 -1 0) along [0 0 0 1]", "series": ["Ideal strengths of Mn5Si3-type Ti5Si3", "The ideal strength of Mn5Si3-type crystals in shear on (0 1 -1 0) along [0 0 0 1]"], "definition": "The crystal's (0 1 -1 0) planes, whose normal is z, are sheared evenly towards [0 0 0 1], which is x, with its atoms and the other five stresses relaxed. The ideal strength is the first peak of the true stress against the engineering strain, along a path that keeps the cell's periodicity and the symmetry that the load leaves. It is an upper bound for a crystal with no defects, and real ones usually fail far below it.", "method": "r²SCAN, PBEsol and RPBE each relaxed the crystal and followed its own path, in VASP 6.6.1 (a patched build), in a cell of 16 atoms with 576 k-points and Methfessel–Paxton smearing of 0.2 eV. All values are from plane waves to 600 eV and the PAW datasets Ti_sv_GW and Si. Stresses were corrected for the basis's Pulay stress. An optimiser of ours relaxed whatever the load's symmetry leaves free, until what was left should change the stress by about 1% or 0.02 GPa, though a point, even the peak, can be some 6% high where the crystal is about to give way. The highest point was then nudged, within that symmetry, and relaxed again more tightly. A fall of under 2% or 0.12 GPa isn't counted as a peak. The peak is the highest calculated point, so its strain can be off by half a step, and its stress can be about 2% low. The runs had no spin, and at the highest stress a start from parallel moments found no lower state. r²SCAN's path was tested near its highest stress, and further back if it was unstable there. The test took the phonons by finite displacements (Phonopy), at Γ alone, and long waves in every direction from the elastic constants under that stress. It misses instabilities at other wavevectors, and any that has healed by that strain. Wavevectors are in the conventional cell's reciprocal vectors. There is no spin–orbit coupling, zero-point motion or temperature.", "known_errors": "On the cases calculated so far, the main method missed its check against published measurements, most of them taken from abstracts or at second hand: a crystal's lowest limit in shear differed from the stress at an indenter's first pop-in by 38% (1.9 GPa) at the median of 22 crystals, and was the higher in 12, and the order was right in 83% of the pairs whose measurements differ by over 30%. In a sample of cases, a finer k-mesh with less smearing moved most peaks by under 1%, but several metals' by up to 7%. Where a curve pauses, the mesh can also decide whether that pause counts as the first peak, and so change the value severalfold. Single points in a second code, our DFT code, on the same structures gave most peak stresses within 2%, and all over 1 GPa within 6%. A metal's first slope is less certain than its peak. ", "peak_stress_GPa": {"r2SCAN": 18.0, "PBEsol": 17.9, "RPBE": 16.1}, "agreement": "The methods span 1.9 GPa, or 11% of their mean size.", "strain_at_the_peak_percent": {"r2SCAN": 24.5, "PBEsol": 23.2, "RPBE": 23.5}, "how_the_path_ends": {"r2SCAN, PBEsol and RPBE": "The stress passes through a smooth peak."}, "earlier_instability": "In r²SCAN no tested phonon or long wave is clearly unstable at a strain of 21.0%, where the stress is 97% of its highest.", "peak_stress_over_modulus_under_this_load_r2SCAN": 0.176, "unstrained_crystal": {"space_group": "P6_3/mcm (193)", "conventional_cell_to_which_the_indices_refer": {"r2SCAN": {"a_ang": 7.446, "c_ang": 5.111, "gamma": 120.0}, "PBEsol": {"a_ang": 7.407, "c_ang": 5.069, "gamma": 120.0}, "RPBE": {"a_ang": 7.516, "c_ang": 5.17, "gamma": 120.0}}, "modulus_under_this_load_from_the_elastic_constants_r2SCAN_GPa": 102, "the_same_from_a_parabola_through_the_path's_first_three_points_r2SCAN_GPa": 103, "structure_r2SCAN": {"cell_ang": [[0.0, 7.446, 0.0], [0.0, -3.723, 6.448], [5.111, 0.0, 0.0]], "atoms_ang": ["Ti 0.000 0.000 4.299", "Ti 2.555 3.723 2.149", "Ti 0.000 3.723 2.149", "Ti 2.555 0.000 4.299", "Ti 1.278 1.867 0.000", "Ti 1.278 -0.934 1.617", "Ti 1.278 2.789 4.831", "Ti 3.833 5.579 0.000", "Ti 3.833 -2.789 4.831", "Ti 3.833 0.934 1.617", "Si 1.278 4.528 0.000", "Si 1.278 -2.264 3.921", "Si 1.278 1.459 2.527", "Si 3.833 2.918 0.000", "Si 3.833 -1.459 2.527", "Si 3.833 2.264 3.921"]}}, "path_r2SCAN": {"columns": ["strain_percent", "stress_GPa", "energy_meV_per_atom", "volume_change_percent", "strain_along_z_percent", "the_Ti–Si_bond_that_stretches_most_ang"], "rows": ["0.0 | 0.0 | 0.0 | 0.0 | 0.0 | 2.627", "1.4 | 1.43 | 1.0 | 0.0 | 0.0 | 2.641", "3.5 | 3.56 | 6.0 | 0.1 | 0.1 | 2.664", "7.0 | 6.97 | 23.6 | 0.2 | 0.2 | 2.707", "10.5 | 10.2 | 52.4 | 0.5 | 0.4 | 2.758", "14.0 | 13.1 | 91.3 | 0.9 | 0.8 | 2.817", "17.5 | 15.7 | 139.5 | 1.5 | 1.3 | 2.895", "21.0 | 17.5 | 195.1 | 2.2 | 2.1 | 2.985", "22.8 | 17.9 | 224.2 | 2.5 | 2.4 | 3.045", "24.5 | 18.0 | 254.0 | 2.9 | 2.6 | 3.113", "25.4 | 17.8 | 268.5 | 3.0 | 2.7 | 3.159", "26.2 | 17.1 | 282.3 | 3.2 | 2.5 | 3.228", "28.0 | 15.7 | 308.3 | 3.5 | 2.3 | 3.337"]}, "tests_of_stability_r2SCAN": {"columns": ["strain_percent", "lowest_phonon", "stiffness_of_the_softest_long_wave_GPa"], "rows": ["21.0 | 2.78 THz at Γ | 33.3"]}, "path_PBEsol_strain_percent_and_stress_GPa": "0.0 0.0; 1.4 1.4; 3.5 3.47; 7.0 6.79; 10.5 9.91; 14.0 12.9; 17.5 15.5; 21.0 17.4; 23.2 17.9; 24.5 17.8; 25.4 17.5; 26.2 17.0; 28.0 15.1", "path_RPBE_strain_percent_and_stress_GPa": "0.0 0.0; 1.4 1.26; 3.5 3.13; 7.0 6.14; 10.5 8.96; 14.0 11.6; 17.5 13.9; 21.0 15.6; 23.5 16.1; 24.5 16.0; 25.4 15.8; 26.2 15.2; 28.0 13.9", "at_the_highest_stress_r2SCAN": {"space_group": "C2/c (15)", "stresses_xx_yy_zz_yz_xz_xy_GPa_tension_positive": [-0.02, 0.01, 0.0, 0.0, 18.0, 0.0], "bonds_in_the_cell_with_their_lengths_unstrained_and_here_ang": ["4 Ti–Si: 2.63 to 3.11", "2 Si–Si: 3.02 to 3.49", "4 Ti–Ti: 3.11 to 3.50", "4 Ti–Si: 2.63 to 2.82", "4 Ti–Ti: 3.11 to 3.31", "4 Ti–Si: 2.66 to 2.75", "4 Ti–Si: 2.56 to 2.62", "13 more sets", "4 Ti–Si: 2.63 to 2.49", "4 Ti–Ti: 3.11 to 2.92", "2 Si–Si: 3.02 to 2.76"], "new_neighbours_ang": ["4 Ti–Ti: 2.80"], "structure": {"cell_ang": [[0.0, 7.377, 0.0], [1.58, -3.689, 6.618], [5.169, 0.0, 0.0]], "atoms_ang": ["Ti 0.941 -0.059 4.335", "Ti 3.223 3.630 2.283", "Ti 0.639 3.748 2.283", "Ti 3.525 0.059 4.335", "Ti 1.292 1.814 0.000", "Ti 1.814 -0.964 1.696", "Ti 2.350 2.725 4.922", "Ti 3.877 5.564 0.000", "Ti 4.935 -2.725 4.922", "Ti 4.398 0.964 1.696", "Si 1.292 4.494 0.000", "Si 2.304 -2.241 4.084", "Si 1.861 1.448 2.534", "Si 3.877 2.884 0.000", "Si 4.445 -1.448 2.534", "Si 4.888 2.241 4.084"]}}, "run_times": ["r²SCAN relaxation of the crystal, in VASP (16 atoms): 1,949 s on 32 vCPUs (Intel Xeon).", "r²SCAN relaxations along the path, in VASP, 9 runs (16 atoms): 1,239 to 2,199 s each on 32 vCPUs (AMD EPYC, Intel Xeon).", "r²SCAN single point at the peak, and a trial of moments, in VASP (16 atoms): 21,930 s on 32 vCPUs (AMD EPYC).", "r²SCAN phonons and stiffness of the unstrained crystal, in VASP (32 atoms): 13,837 s on 32 vCPUs (Intel Xeon).", "r²SCAN phonons and stiffness of the strained crystal, in VASP (16 atoms): 21,291 s on 32 vCPUs (AMD EPYC).", "PBEsol relaxation of the crystal, in VASP (16 atoms): 410 s on 32 vCPUs (AMD EPYC).", "PBEsol relaxations along the path, in VASP, 7 runs (16 atoms): 1,224 to 2,858 s each on 32 vCPUs (AMD EPYC, Intel Xeon).", "RPBE relaxation of the crystal, in VASP (16 atoms): 354 s on 32 vCPUs (AMD EPYC).", "RPBE relaxations along the path, in VASP, 8 runs (16 atoms): 904 to 2,156 s each on 32 vCPUs (AMD EPYC, Intel Xeon)."]}